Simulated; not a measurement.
{"title": "Sc dissolved in NbB₂", "series": ["Guests in NbB₂, on the Nb site", "Sc in conducting borides, oxides and phosphides, on a metal's site"], "method": "Plane-wave PAW DFT in our DFT code, in a neutral periodic cell of the ideal crystal, of fixed size, at 0 K, with no zero-point energy or spin–orbit coupling. The learned potential PET-OMat-S 1.0 proposed starting structures, and gives none of the values. r²SCAN relaxed them with quicker settings: a 2×2×2 k-mesh, a smearing of 0.2 eV, coarser grids, larger cores for a host's late metals, and plane waves that fade out around 390 eV. r²SCAN's energies are single points at those structures, on a 6×6×5 mesh (interpolated from a coarser one) with that cutoff at 390 eV and a search for lower electronic and magnetic states, and are extrapolated from a smearing of 0.1 eV to none. PBEsol, RPBE and optB86b-vdW gave single points on the coarse mesh, with spin only where r²SCAN has moments and with those structures stretched to each one's own lattice, and take r²SCAN's correction for the mesh.", "definitions": "A solution energy is that of putting one guest atom in the crystal, and is positive where that costs energy. The guest comes from hexagonal close-packed Sc. A removed host atom joins its own pure element (body-centred cubic Nb; α-rhombohedral B), so energies for different sites aren't for one equilibrium. A relaxation volume is by how much the defect would swell the crystal at a fixed shape (which the bulk modulus also assumes), from the cell's pressure. The strain energy is roughly what that swelling would take off the solution energy, and hasn't been taken off.", "known_errors": "These solution energies haven't been checked against measurements. In tests, a final mesh 1.6 times as dense moved 9 solution energies by 0.03 eV on average (0.9% of their size, and 0.06 eV at most). Cells of twice the size moved 15 solution energies by 0.05 eV on average (1.4% of their size, and 0.19 eV at most). VASP in our DFT code's place moved 9 solution energies by 0.01 eV on average (0.3% of their size, and 0.03 eV at most).", "host": {"name": "NbB₂", "structure": "AlB₂ type", "space_group": "P6/mmm (191)", "r²SCAN lattice constants, Å": [3.102, 3.102, 3.324], "r²SCAN bulk modulus, GPa": 297, "supercell": "192 sites, at least 12.41 Å from their images", "formation energy, eV per atom": {"r²SCAN": -0.75, "PBEsol": -0.79, "RPBE": -0.71, "optB86b-vdW": -0.74}, "r²SCAN mean Bader charges, e": {"Nb": 1.42, "B": -0.71}}, "sites": {"on the Nb site": {"solution energy, eV": {"against pure Nb": {"r²SCAN": -1.49, "PBEsol": -1.36, "RPBE": -1.24, "optB86b-vdW": -1.49}}, "agreement": "r²SCAN, PBEsol, RPBE and optB86b-vdW put it from -1.49 to -1.24 eV, a spread of 17% of r²SCAN's value.", "in r²SCAN": {"guest's nearest atoms' distances, Å": {"B": [2.44, 2.44, 2.44, 2.44, 2.44, 2.44, 2.44, 2.44, 2.44, 2.44, 2.44, 2.44], "Nb": [3.11, 3.11, 3.11, 3.11, 3.11, 3.11]}, "guest's Bader charge, e": 1.53, "guest's Bader volume, Å³": 8.6, "guest's moment, μB": 0.0, "relaxation volume, Å³": 0.9, "those distances in the perfect crystal, Å": {"B": [2.44, 2.44, 2.44, 2.44, 2.44, 2.44, 2.44, 2.44, 2.44, 2.44, 2.44, 2.44], "Nb": [3.1, 3.1, 3.1, 3.1, 3.1, 3.1]}, "guest's distance from the site, Å": 0.0, "largest move of a host atom, Å": 0.02, "strain energy of the fixed cell, eV": 0.0, "atoms around the guest (x y z from it, Å)": "B 1.55 -0.89 -1.66; B -1.55 0.89 -1.66; B 1.55 0.89 -1.66; B 1.55 0.89 1.66; B -1.55 -0.89 -1.66; B -1.55 0.89 1.66; B 1.55 -0.89 1.66; B -1.55 -0.89 1.66; B 0.00 1.79 -1.66; B 0.00 1.79 1.66; B 0.00 -1.79 -1.66; B 0.00 -1.79 1.66; Nb 3.11 0.00 0.00; Nb -3.11 0.00 0.00; Nb 1.56 2.69 0.00; Nb -1.56 2.69 0.00; Nb 1.56 -2.69 0.00; Nb -1.56 -2.69 0.00; Nb 0.00 0.00 -3.34; Nb 0.00 0.00 3.34"}}}, "notes_on_the_results": {"doubts": ["In r²SCAN this ideal crystal would gain by forming vacancies at any chemical potentials, so a real one probably differs from it, and nothing is given for an equilibrium."]}, "run_times": ["r²SCAN relaxation of the perfect supercell, in our DFT code (192 atoms): 84 s on 16 vCPUs (AMD EPYC).", "r²SCAN single points at the full cutoff, on the fine mesh with a search for lower electronic states, and on the coarse mesh, in our DFT code (192 atoms): 821 s on 16 vCPUs (AMD EPYC).", "single points in PBEsol, RPBE, optB86b-vdW, in our DFT code (192 atoms): 158 s on 8 vCPUs (AMD EPYC).", "relaxations of a reference crystal or molecule in each functional, in our DFT code, 8 runs (1 to 36 atoms): 5 to 49 s each on 8 vCPUs (AMD EPYC).", "a search for single sites' forms with the learned potential PET-OMat-S 1.0, which only proposes structures (192 atoms): 64 s on 4 vCPUs (Intel Xeon).", "r²SCAN relaxations of one site, in our DFT code (192 atoms): 161 s on 8 vCPUs (AMD EPYC 9755).", "r²SCAN single points at the full cutoff, on the fine mesh with a search for lower electronic states, and on the coarse mesh, in our DFT code (192 atoms): 45 s on one H100.", "single points in PBEsol, RPBE, optB86b-vdW, in our DFT code (192 atoms): 14 s on one H100."]}